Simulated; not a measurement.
{"material": "perovskite SrTiO₃ with 1 Sr for Ti and 1 O vacancy in 8 formula units, in the lowest arrangement found, stress-free", "wanted": "its energy against competing phases", "series": ["perovskite SrTiO₃ with n times 1 Sr for Ti and 1 O vacancy, in the lowest arrangement found, stress-free: the share changes", "perovskite SrTiO₃ with 1 M for Ti and 1 O vacancy in 8 formula units, in the lowest arrangement found, stress-free: M changes"], "method": "Plane-wave PAW DFT in VASP 6.6.1 (a patched build, r10), at 0 K and without spin, in a neutral periodic cell, Sr₉Ti₇O₂₃. It has a cutoff of 600 eV, mostly the GW potentials, a correction for Pulay stress, and 8 k-points, moved a quarter of a step off Γ. The learned potential PET-MAD relaxed all 3 distinct arrangements of the added and missing atoms. It then searched for distortions from 40 shaken starts, and PBEsol relaxed its lowest 3 minima and went on from the lowest. Each functional relaxed the atoms and the lattice itself, and went on downhill wherever a vibration at Γ was unstable, alone or with a strain, whose stiffness was taken from the learned potential. So only distortions with this cell's period were tried. Each other phase has its own search and relaxations, in a cell and on a k-mesh of its own. HSE06's energies are for the r²SCAN+rVV10 structures, as PBEsol's on a fine k-mesh plus the hybrid's change from it on a coarse one.", "definitions": "A formula unit is that of the undoped host, SrTiO₃, with its share of any added or missing atoms. Energies have no zero-point or thermal part, and no surfaces. A cell's framework is the bonds of the cations on Ti's sites, up to 1.3 times each one's mean length. The cell counts as its phase while it keeps most of the ideal framework's bonds, gains few others, and keeps roughly its shape, so it may be tilted, distorted, or rebuilt around a dopant. Coordinations are Hoppe's effective ones. Other compounds of these elements, which weren't tried, may lie lower.", "known_errors": ["These energies have no check against measurements for such oxides.", "In four cases, finer k-meshes moved these energies by up to 1.5 meV per formula unit (6% of that difference), and HSE06's by up to 4 meV (1% of that one).", "A doped cell is one arrangement, and not an average over them. So the arrangement, and the cell's shape, can decide the sign of a change, and of a trend with the share.", "The learned potential slightly favours polar forms. Of the first 135 cells that were searched again from another seed, two ended lower, by 1 and 4 meV per formula unit. "], "a_formula_unit_could_split_into": {"perovskite SrTiO₃": 0.875, "rock-salt SrO": 0.25}, "its energy over the compounds into which it could split, in meV per formula unit": {"r²SCAN+rVV10": 372.6, "PBEsol": 329.9, "LDA": 358.5, "HSE06": 350.9, "methods_agree_on_the_sign": "yes"}, "each_phase_in_r²SCAN+rVV10": {"perovskite": {"space_group": "P1", "a_b_c_A": [3.948, 3.892, 4.021], "volume_per_formula_unit_A3": 61.79, "mean_bond_A_and_coordination": {"Sr": [2.648, 8.9], "Ti": [1.925, 5.1]}, "framework's_bonds": {"ideal": 46, "lost": 0, "new": 0}, "largest_shift_from_an_ideal_site_A": 0.53, "HSE06_gap_eV": 3.8}, "perovskite SrTiO₃": {"space_group": "Cc", "a_b_c_A": [3.899, 3.899, 3.894], "volume_per_formula_unit_A3": 59.2, "mean_bond_A_and_coordination": {"Sr": [2.743, 11.7], "Ti": [1.949, 5.9]}, "framework's_bonds": {"ideal": 24, "lost": 0, "new": 0}, "largest_shift_from_an_ideal_site_A": 0.13, "HSE06_gap_eV": 3.49}, "rock-salt SrO": {"space_group": "Fm-3m", "a_b_c_A": [5.142, 5.142, 5.142], "volume_per_formula_unit_A3": 33.99, "mean_bond_A_and_coordination": {"Sr": [2.571, 6.0]}, "framework's_bonds": {"ideal": 48, "lost": 0, "new": 0}, "largest_shift_from_an_ideal_site_A": 0.0, "HSE06_gap_eV": 4.81}}, "run_times": ["a search with the learned potential PET-MAD, 3 runs (16 to 39 atoms): 47 to 334 s each on 16 vCPUs (AMD EPYC).", "PBEsol relaxation in VASP, 4 runs (39 atoms): 514 to 1,142 s each on 32 vCPUs (AMD EPYC, Intel Xeon).", "PBEsol forces on displaced atoms in VASP, 13 runs (39 atoms): 966 to 2,380 s each on 32 vCPUs (AMD EPYC, Intel Xeon).", "r²SCAN+rVV10 relaxation in VASP, 3 runs (39 atoms): 708 to 1,849 s each on 32 vCPUs (AMD EPYC, Intel Xeon).", "PBEsol permittivity and Born charges by perturbation theory in VASP, 2 runs (39 atoms): 1,408 to 1,901 s each on 32 vCPUs (AMD EPYC).", "r²SCAN+rVV10 forces on displaced atoms in VASP, 11 runs (39 atoms): 716 to 1,567 s each on 32 vCPUs (AMD EPYC, Intel Xeon).", "r²SCAN+rVV10 relaxation under constant forces in VASP, 9 runs (39 atoms): 1,245 to 2,204 s each on 32 vCPUs (AMD EPYC, Intel Xeon).", "r²SCAN+rVV10 levels on a fine mesh in VASP (39 atoms): 743 s on 32 vCPUs (AMD EPYC).", "PBEsol relaxation under constant forces in VASP, 2 runs (39 atoms): 465 to 689 s each on 32 vCPUs (AMD EPYC, Intel Xeon).", "PBEsol levels on a fine mesh in VASP, 2 runs (39 atoms): 329 to 678 s each on 32 vCPUs (AMD EPYC, Intel Xeon).", "LDA relaxation in VASP (39 atoms): 718 s on 32 vCPUs (AMD EPYC).", "LDA forces on displaced atoms in VASP, 7 runs (39 atoms): 249 to 1,659 s each on 32 vCPUs (AMD EPYC, Intel Xeon).", "LDA permittivity and Born charges by perturbation theory in VASP (39 atoms): 1,147 s on 32 vCPUs (AMD EPYC).", "LDA relaxation under constant forces in VASP, 2 runs (39 atoms): 210 to 491 s each on 32 vCPUs (AMD EPYC, Intel Xeon).", "LDA levels on a fine mesh in VASP (39 atoms): 881 s on 32 vCPUs (AMD EPYC).", "HSE06 single point in VASP, 3 runs (16 to 39 atoms): 338 to 1,365 s each on 32 vCPUs (AMD EPYC).", "dielectric-dependent hybrid single point in VASP (39 atoms): 824 s on 32 vCPUs (AMD EPYC).", "PBEsol relaxation in VASP, 4 runs (16 to 20 atoms): 122 to 316 s each on 16 vCPUs (AMD EPYC).", "PBEsol forces on displaced atoms in VASP, 3 runs (16 to 20 atoms): 356 to 1,289 s each on 16 vCPUs (AMD EPYC).", "r²SCAN+rVV10 relaxation in VASP, 3 runs (16 to 20 atoms): 293 to 1,237 s each on 16 vCPUs (AMD EPYC).", "PBEsol permittivity and Born charges by perturbation theory in VASP, 2 runs (16 to 20 atoms): 752 to 1,308 s each on 16 vCPUs (AMD EPYC).", "r²SCAN+rVV10 forces on displaced atoms in VASP, 4 runs (16 to 20 atoms): 593 to 888 s each on 16 vCPUs (AMD EPYC).", "LDA relaxation in VASP, 2 runs (16 to 20 atoms): 299 to 856 s each on 16 vCPUs (AMD EPYC).", "LDA forces on displaced atoms in VASP, 3 runs (16 to 20 atoms): 135 to 312 s each on 16 vCPUs (AMD EPYC, Intel Xeon).", "PBEsol levels on a fine mesh in VASP, 2 runs (16 to 20 atoms): 141 to 176 s each on 16 vCPUs (AMD EPYC, Intel Xeon)."]}